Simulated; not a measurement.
{"material": "amorphous Ge₁₃Si₁₂Se₇₅", "family": "chalcogenide glasses", "design": {"Ge": 13, "As": 0, "Sb": 0, "Si": 12, "Ga": 0, "chalcogens": {"Se": 100}}, "nominal_atomic_percent": {"Ge": 13, "Si": 12, "Se": 75.0}, "method": "One small cell of this glass, which a learned potential quenched from the melt. r²SCAN-D3 in the DFT code relaxed the atoms without spin, in a cell whose volume the potential had set, and HSE06 was run on the result. A gap lies between a cell's highest filled and lowest empty levels at Γ. The gap without tail states leaves about four orbitals per hundred atoms out of each band. The formation energy is from the elements' crystals, with no correction. The quench is many orders of magnitude faster than any real melt's, and the glass has no hydrogen or pores, so a deposited film may be denser or lighter. This composition may crystallise or unmix when it is really melted. In tests r²SCAN-D3 lowered the potential's resting cells by 20 to 75 meV/atom, so the potential's structures are approximate.", "check_against_measurements": "None of these values has been checked against measurements.", "atoms_in_the_cell": {"Ge": 10, "Se": 60, "Si": 10}, "shows_crystalline_order": false, "formation_energy_ev_per_atom": -0.219, "r2scan_gap_ev": 1.199, "r2scan_gap_without_tail_states_ev": 1.902, "hse06_gap_ev": 1.833, "hse06_gap_without_tail_states_ev": 2.542, "relaxation": {"converged": true, "steps": 12, "energy_change_ev": -1.589, "largest_force_left_ev_per_angstrom": 0.044}, "structure_from_the_learned_potential": {"cubic_cell_side_angstrom": 13.873, "positions_angstrom": {"Ge": [[3.478, 0.328, 4.682], [1.278, 1.625, 8.675], [4.886, 5.548, 0.572], [0.696, 5.398, 5.271], [10.195, 0.554, 6.57], [13.018, 13.774, 1.229], [4.867, 10.88, 3.631], [7.419, 6.154, 5.448], [7.164, 3.183, 13.194], [1.75, 7.867, 6.742]], "Se": [[10.249, 9.408, 4.811], [6.023, 5.111, 12.423], [2.62, 4.786, 0.833], [10.449, 10.957, 6.569], [10.458, 5.138, 7.298], [7.411, 7.923, 7.017], [9.423, 3.809, 13.731], [7.04, 3.969, 6.304], [11.634, 7.498, 1.821], [6.963, 9.846, 3.038], [2.406, 3.694, 5.59], [9.25, 12.162, 11.65], [8.891, 12.57, 5.9], [5.669, 0.071, 12.652], [6.074, 2.31, 1.243], [1.103, 9.615, 9.661], [8.146, 10.076, 11.851], [2.635, 6.208, 11.273], [13.27, 5.394, 12.952], [4.594, 7.882, 0.905], [10.668, 1.101, 11.47], [9.324, 0.185, 0.929], [2.5, 2.305, 3.666], [12.459, 2.172, 0.849], [1.767, 12.61, 5.086], [1.08, 8.303, 0.156], [12.473, 12.356, 13.289], [0.158, 6.237, 7.441], [13.303, 10.909, 3.04], [0.964, 10.02, 7.342], [1.105, 11.839, 10.422], [9.193, 6.054, 3.862], [4.545, 10.296, 5.945], [1.517, 13.665, 1.434], [8.259, 7.382, 0.41], [4.33, 0.926, 6.836], [3.458, 0.345, 11.89], [5.34, 6.731, 4.448], [2.952, 10.319, 2.302], [6.387, 10.605, 13.314], [2.764, 13.684, 8.177], [9.714, 10.67, 1.391], [6.974, 1.586, 11.436], [6.037, 4.424, 2.334], [12.614, 4.636, 4.147], [10.157, 2.195, 4.867], [12.363, 13.68, 7.223], [3.81, 7.382, 7.867], [5.233, 13.254, 3.373], [11.951, 7.977, 5.611], [12.127, 12.942, 3.273], [2.553, 3.631, 8.785], [12.38, 2.617, 10.837], [13.464, 1.886, 7.004], [0.319, 1.119, 10.809], [9.188, 1.805, 8.293], [2.685, 3.854, 11.128], [11.401, 8.677, 12.403], [2.923, 11.907, 11.91], [1.735, 7.371, 4.418]], "Si": [[1.514, 6.187, 13.27], [12.83, 7.487, 13.75], [9.215, 3.338, 6.606], [6.637, 8.899, 0.968], [5.264, 8.131, 6.252], [10.474, 1.782, 13.658], [10.182, 8.642, 0.466], [11.021, 5.911, 5.224], [1.479, 11.943, 2.932], [10.24, 12.259, 13.71]]}}, "structure_relaxed_by_dft": {"cubic_cell_side_angstrom": 13.873, "positions_angstrom": {"Ge": [[3.247, 0.363, 4.816], [1.157, 1.393, 8.768], [4.758, 5.552, 0.576], [0.95, 5.503, 5.312], [10.251, 0.416, 6.669], [12.89, 0.048, 1.282], [4.724, 11.06, 3.493], [7.685, 6.249, 5.464], [6.961, 3.147, 13.152], [2.043, 7.97, 6.791]], "Se": [[10.624, 9.65, 5.007], [5.963, 5.2, 12.457], [2.457, 4.885, 0.701], [10.238, 10.767, 7.101], [10.736, 5.03, 7.393], [7.598, 8.033, 7.036], [9.115, 3.812, 0.128], [7.259, 4.085, 6.324], [11.721, 7.642, 1.722], [6.788, 10.46, 2.501], [2.671, 3.847, 5.531], [9.322, 11.982, 11.458], [8.78, 12.423, 6.403], [6.108, 13.575, 12.441], [5.63, 2.243, 1.025], [0.621, 9.654, 9.59], [8.26, 9.886, 11.562], [2.545, 6.124, 11.053], [13.16, 5.383, 12.96], [4.526, 7.863, 1.057], [10.528, 1.514, 11.42], [9.139, 0.176, 0.723], [2.337, 2.324, 3.732], [12.266, 2.308, 0.971], [1.603, 12.58, 5.094], [1.021, 8.389, 13.505], [12.452, 12.588, 13.235], [0.521, 6.275, 7.527], [13.261, 10.971, 2.859], [1.145, 10.101, 7.325], [1.042, 11.628, 10.72], [9.546, 6.142, 3.971], [4.619, 10.341, 5.785], [1.398, 0.005, 1.468], [8.225, 7.465, 0.694], [4.198, 0.761, 6.956], [3.747, 13.527, 12.844], [5.723, 6.884, 4.291], [2.832, 10.451, 2.192], [6.151, 9.986, 12.568], [2.724, 13.472, 8.361], [9.758, 10.752, 1.269], [6.766, 1.631, 11.298], [5.738, 4.22, 2.292], [12.845, 4.819, 4.214], [10.256, 2.052, 4.925], [12.389, 13.393, 7.184], [4.149, 7.5, 7.796], [4.971, 13.435, 3.374], [12.178, 8.146, 5.947], [12.049, 12.945, 3.267], [2.478, 3.384, 8.786], [12.539, 2.612, 10.989], [13.476, 1.652, 6.996], [0.279, 0.893, 10.909], [9.196, 1.799, 8.29], [2.695, 3.746, 11.114], [11.233, 8.596, 12.282], [2.896, 11.444, 12.299], [1.948, 7.523, 4.465]], "Si": [[1.421, 6.182, 13.009], [12.78, 7.533, 13.585], [9.39, 3.332, 6.628], [6.514, 8.974, 0.747], [5.507, 8.249, 6.11], [10.32, 1.906, 13.695], [10.151, 8.689, 0.412], [11.295, 6.056, 5.434], [1.381, 12.065, 2.9], [10.224, 12.313, 13.56]]}}, "run_times": ["a learned potential's quench at 0.5 K/ps in LAMMPS, 4 melts to a run, 4 runs (400 atoms): 4,455 to 8,179 s each on 4 vCPUs (AMD EPYC).", "a learned potential's quench of 6 small cells in LAMMPS (80 atoms): 312 s on 4 vCPUs (AMD EPYC).", "r²SCAN-D3 relaxation, 6 runs (80 atoms): 177 to 1,102 s each on 16 vCPUs (Intel Xeon).", "r²SCAN-D3 single point, 6 runs (80 atoms): 18 to 29 s each on 16 vCPUs (Intel Xeon).", "HSE06 single point, 6 runs (80 atoms): 51 to 81 s each on 16 vCPUs (AMD EPYC, Intel Xeon)."]}